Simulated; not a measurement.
{"series": "Ordered monolayers: R–C≡CH → RCC* + ½ H₂; bare Pt(111); 4.28 molecules per nm²", "what_changes": "the tail", "about": "These values are gathered from the members' own records, and the series may have further members that aren't given here. A pair of members is compared in the methods that have both. The methods disagree on it if two put it in opposite orders, each by more than any stated margin, and it's otherwise too close to tell if one is within that margin. Signs are counted likewise. A percentage is null where the mean size is within the margin. Agreement between methods doesn't show that they're right.", "quantities": [{"quantity": "the energy of the equation, per molecule, in eV", "members": [{"member": "R = butyl", "note": "One of the face's Pt has moved by 0.8 Å under the layer, and the values include that change of the face.", "rev-vdW-DF2": -1.55, "r²SCAN+rVV10": -1.8, "optB88-vdW": -1.5, "BEEF-vdW": -0.96}, {"member": "R = phenyl", "rev-vdW-DF2": -1.63, "r²SCAN+rVV10": -1.91, "optB88-vdW": -1.55, "BEEF-vdW": -0.94}, {"member": "R = octyl", "note": "One of the face's Pt has moved by 0.9 Å under the layer, and the values include that change of the face.", "rev-vdW-DF2": -1.92, "r²SCAN+rVV10": -2.19, "optB88-vdW": -2.03, "BEEF-vdW": -1.22}, {"member": "R = dodecyl", "rev-vdW-DF2": -2.18, "r²SCAN+rVV10": -2.47, "optB88-vdW": -2.35, "BEEF-vdW": -1.4}, {"member": "R = octadecyl", "note": "One of the face's Pt has moved by 1.0 Å under the layer, and the values include that change of the face.", "rev-vdW-DF2": -2.73, "r²SCAN+rVV10": -2.98, "optB88-vdW": -3.17, "BEEF-vdW": -1.84}], "agreement": {"margin": 0.1, "r²SCAN+rVV10 against rev-vdW-DF2": {"on_each_member's_sign": {"agree": 5, "disagree": 0}, "on_each_pair's_order": {"agree": 9, "disagree": 0, "too_close_to_tell": 1}, "mean_difference": -0.268, "mean_absolute_difference_as_percent_of_the_mean_size": 13.4, "mean_absolute_difference_in_changes_between_members_as_percent_of_their_mean_size": 3.8}, "optB88-vdW against rev-vdW-DF2": {"on_each_member's_sign": {"agree": 5, "disagree": 0}, "on_each_pair's_order": {"agree": 9, "disagree": 0, "too_close_to_tell": 1}, "mean_difference": -0.118, "mean_absolute_difference_as_percent_of_the_mean_size": 8.5, "mean_absolute_difference_in_changes_between_members_as_percent_of_their_mean_size": 43.3}, "BEEF-vdW against rev-vdW-DF2": {"on_each_member's_sign": {"agree": 5, "disagree": 0}, "on_each_pair's_order": {"agree": 9, "disagree": 0, "too_close_to_tell": 1}, "mean_difference": 0.73, "mean_absolute_difference_as_percent_of_the_mean_size": 36.5, "mean_absolute_difference_in_changes_between_members_as_percent_of_their_mean_size": 23.7}}}, {"quantity": "the change of work function, in eV"}]}